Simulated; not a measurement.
{"material": "Fd-3m MgRh₂O₄(100) on Pbam PbZrO₃(001)", "family": "junctions of semiconductors and insulators", "design": {"substrate": "PbZrO3", "film": "MgRh2O4", "fit": 1}, "method": "One abrupt interface between two stoichiometric slabs in vacuum, at 0 K, with the film strained to the substrate. Indices are on the axes of each space group's standard setting. Each crystal was relaxed beforehand in r²SCAN+rVV10 in VASP. The learned potential PET-MAD ranked its faces and endings, and with D3 chose the arrangement, and but for magnetic metals and some other magnets set the film's thinning and inner displacements and each slab's far face, which DFT holds as they are. r²SCAN+rVV10 in our DFT code (PAW, 480 eV, dipole correction) relaxed up to 6 Å on each side of the interface, and the same atoms of each slab alone, for up to three pairs of endings. The values are those of the pair with the highest work of separation less the cost of its two cuts, which is the potential's less what the bare slabs gain in DFT. Band edges are those of the unstrained bulk crystals in HSE06, plus any spin–orbit shift from r²SCAN in VASP, lined up by the atoms' potentials in each slab's middle, and followed to the interface along any field there.", "check_against_measurements": {"summary": "The valence offsets were compared with published measurements on 103 pairs, whatever face was measured, and the conduction offsets on 40, many of them derived from measured gaps. They were 0.91 and 0.93 eV off (root mean square). Half of the valence offsets were within 0.38 eV, but 19 missed by over 1 eV, and the worst by 3.9 eV. Sorted afterwards, those with a face that is said to be made neutral by a partly filled plane, or with a warning of a field, did no better than predicting no change, and those with a gap of over 6 eV were about 1.2 eV off. The work and the dipole are unchecked. About a fifth of the library was added after this comparison: most of its magnets, ordered alloys and semimetals, every crystal of over 24 atoms, and those with Pr, Nd or a noble gas.", "properties": {"valence offset": {"bar": "missed, with a mean error in a change of 0.92 eV, against a bar of 0.35 and 1.76 for predicting no change", "least_change_taken_as_resolved": "0.95 eV"}, "conduction offset": {"bar": "missed, with a mean error in a change of 0.70 eV, against a bar of 0.35 and 1.42 for predicting no change", "least_change_taken_as_resolved": "0.95 eV"}}}, "known_limit": "Our DFT code often warns that a k-mesh, which is shifted off Γ, lacks the crystal's symmetry. For 107 bulk crystals with that warning, the HSE06 gaps were within 0.1 eV of VASP's. Its effect on the slabs is untested.", "warnings": ["Only those faces of PbZrO₃ that have small cells were tried, so it may have one of lower energy.", "Nothing tests how far the two crystals would react in time, or whether this interface could be grown. Other faces, endings or oxygen contents can give very different values."], "caution": "Some of these results are doubtful; see the notes after them.", "substrate": {"formula": "PbZrO3", "space_group": "Pbam", "lattice_lengths_A": [5.88, 11.804, 8.193], "face": "(001)", "cells_in_the_ending": 1, "outer_planes_before_relaxing": "Zr₄O₄, O₄ at 0.5 Å, Pb₄O₄ at 2.3 Å", "on_the_relaxed_bare_face": "each element's outermost atom lies at a depth of 0.0 Å for O, 0.4 Å for Zr and 2.1 Å for Pb", "hse06_gap_eV": 3.53, "r2scan_rvv10_gap_without_spin_orbit_coupling_eV": 3.12, "spin_orbit_coupling_included": true, "bare_ionisation_energy_eV": 5.78, "bare_electron_affinity_eV": 2.25}, "film": {"formula": "MgRh2O4", "space_group": "Fd-3m", "lattice_lengths_A": [8.526, 8.526, 8.526], "face": "(100)", "cells_in_the_ending": 1, "outer_planes_before_relaxing": "RhO₂, Mg at 1.1 Å, Rh₂O₄ at 2.2 Å (the cut goes through a plane of Rh₂O₄, and leaves it partly filled, with RhO₂)", "on_the_relaxed_bare_face": "each element's outermost atom lies at a depth of 0.0 Å for O, 0.4 Å for Rh and 1.4 Å for Mg", "note": "The lattice lengths are the unstrained crystal's, and the bare levels the strained film's.", "hse06_gap_eV": 3.12, "r2scan_rvv10_gap_without_spin_orbit_coupling_eV": 1.57, "spin_orbit_coupling_included": true, "bare_ionisation_energy_eV": 6.7, "bare_electron_affinity_eV": 3.58}, "fit": "2 cells of MgRh₂O₄(100) on 1 of PbZrO₃(001), with [011] along [100], in 69.4 Å² and 274 atoms; the film is strained by −2.1% and −2.5% in the plane and +2.7% along its normal", "values": {"valence_offset_eV": -0.71, "conduction_offset_eV": -1.13, "work_of_separation_J_per_m2": 1.96, "shortest_distance_across_A": 1.94, "interface_dipole_eV": 0.2, "alignment": "staggered (type II), with the lower conduction edge in MgRh₂O₄ and the higher valence edge in PbZrO₃"}, "standard_errors": {"valence_offset_eV": 0.01, "conduction_offset_eV": 0.01, "interface_dipole_eV": 0.03}, "definitions": {"valence_offset_eV": "The film's valence edge less the substrate's.", "conduction_offset_eV": "The film's conduction edge less the substrate's.", "work_of_separation_J_per_m2": "The energy to part the interface into two relaxed slabs, with the film still strained.", "shortest_distance_across_A": "The shortest distance between an atom of the substrate and one of the film.", "interface_dipole_eV": "How far joining raises the film's levels against the substrate's, from where a common vacuum level puts them.", "standard_errors": "Rough allowances for tied endings, a field in a slab, charge in r²SCAN's bands or a semimetal's gap on the k-mesh. They aren't statistical, and leave out the method's own error."}, "search": ["the learned potential PET-MAD, with D3's dispersion, relaxed 48 placings of 6 pairs of endings, and has a work of separation of 2.25 J/m² for this one", "PbZrO₃ ends, before relaxing and in one cell of its face, in Zr₄O₄, O₄ at 0.5 Å, Pb₄O₄ at 2.3 Å", "MgRh₂O₄ ends, before relaxing and in one cell of its face, in RhO₂, Mg at 1.1 Å, Rh₂O₄ at 2.2 Å (the cut goes through a plane of Rh₂O₄, and leaves it partly filled, with RhO₂)"], "other_endings": ["in the same DFT with PbZrO₃ ending in O₄, Zr₄O₄ at 0.5 Å, Pb₄O₄ at 2.4 Å, which ranks 0.00 J/m² behind: valence offset −0.74 eV, conduction offset −1.16 eV, dipole +0.14 eV and work of separation 1.96 J/m², with a bare ionisation energy of 5.81 eV for PbZrO₃ and Rh–O nearest across (its joined cell's furthest atom, of Pb, moved 0.49 Å; less sure, for states deep in a bare slab's gap)", "in the same DFT with PbZrO₃ ending in O₄, Zr₄O₄ at 0.5 Å, Pb₄O₄ at 2.4 Å and MgRh₂O₄ ending in another arrangement of the same planes, which ranks 0.02 J/m² behind: valence offset −0.74 eV, conduction offset −1.15 eV, dipole +0.15 eV and work of separation 1.96 J/m², with a bare ionisation energy of 5.81 eV for PbZrO₃, a bare ionisation energy of 6.70 eV for MgRh₂O₄ and Rh–O nearest across (its joined cell's furthest atom, of O, moved 2.60 Å; less sure, for next to no gap in the joined cell, states deep in a bare slab's gap, a rearranged joined cell and a rearranged bare slab)", "another pair of endings ties with the first, in this ranking or in the potential's alone, so its values could have come first"], "bonding": "shortest distance across 1.94 Å (Rh–O, the film's atom first); contacts within 1.17 times their covalent radii and 0.7 Å of both atoms' shortest: Rh–O 2.9 per nm² at 1.94–1.95 Å, O–Zr 5.8 per nm² at 2.13–2.36 Å", "structure": {"cell_A": [[5.88, 0.0, 0.0], [0.0, 11.804, 0.0], [0.0, 0.0, 64.0]], "symbols": "Pb Pb Pb Pb O O O O O O O O Zr Zr Zr Zr O O O O Pb Pb Pb Pb O O O O O O O O Zr Zr Zr Zr O O O O Pb Pb Pb Pb O O O O O O O O Zr Zr Zr Zr O O O O Pb Pb Pb Pb O O O O O O O O Zr Zr Zr Zr O O O O Pb Pb Pb Pb O O O O O O O O Zr Zr Zr Zr O O O O Pb Pb Pb Pb O O O O O O O O Zr Zr Zr Zr O O O O O Rh O Mg O O Rh Rh O O Mg O O Rh Rh O O Mg O O Rh Rh O O Mg O O Rh Rh O O Mg O O Rh Rh O O Mg O O Rh Rh O O Mg O O Rh Rh O O Mg O O Rh Rh O O Mg O O Rh Rh O O Mg O O Rh Rh O O Mg O Rh O O Rh O Mg O O Rh Rh O O Mg O O Rh Rh O O Mg O O Rh Rh O O Mg O O Rh Rh O O Mg O O Rh Rh O O Mg O O Rh Rh O O Mg O O Rh Rh O O Mg O O Rh Rh O O Mg O O Rh Rh O O Mg O O Rh Rh O O Mg O Rh O", "substrate_atoms": 120, "positions_from_the_learned_potential_A": [[1.12, 1.36, 7.52], [4.75, 10.45, 7.53], [4.07, 4.54, 7.53], [1.8, 7.26, 7.53], [1.06, 10.87, 7.66], [4.81, 0.95, 7.66], [4.0, 6.84, 7.66], [1.88, 4.95, 7.66], [0.33, 2.7, 9.34], [5.56, 9.1, 9.33], [2.61, 8.61, 9.34], [3.27, 3.2, 9.34], [1.44, 4.42, 9.62], [4.43, 7.38, 9.62], [1.5, 10.32, 9.62], [4.38, 1.48, 9.62], [5.88, 5.9, 9.69], [2.94, 11.8, 9.7], [5.88, 11.8, 10.16], [2.94, 5.9, 10.16], [1.17, 1.44, 11.7], [4.7, 10.37, 11.7], [4.11, 4.47, 11.7], [1.76, 7.35, 11.7], [1.34, 9.96, 11.69], [4.55, 1.85, 11.69], [4.27, 7.75, 11.69], [1.61, 4.05, 11.69], [0.0, 0.0, 13.35], [2.94, 5.9, 13.35], [0.0, 5.9, 13.56], [2.94, 0.0, 13.56], [4.46, 7.37, 13.74], [1.42, 4.43, 13.74], [4.36, 1.47, 13.74], [1.52, 10.34, 13.74], [5.7, 8.99, 14.0], [0.18, 2.82, 14.0], [3.12, 3.09, 14.0], [2.76, 8.72, 14.0], [1.23, 1.52, 15.79], [4.65, 10.28, 15.79], [4.17, 4.38, 15.79], [1.71, 7.42, 15.79], [1.18, 10.69, 15.79], [4.7, 1.11, 15.79], [4.12, 7.01, 15.79], [1.76, 4.79, 15.79], [0.18, 2.82, 17.58], [5.7, 8.99, 17.58], [2.76, 8.72, 17.58], [3.12, 3.09, 17.58], [1.42, 4.43, 17.84], [4.46, 7.37, 17.84], [1.52, 10.34, 17.84], [4.36, 1.47, 17.84], [0.0, 5.9, 18.02], [2.94, 0.0, 18.02], [0.0, 0.0, 18.23], [2.94, 5.9, 18.23], [1.19, 1.45, 19.89], [4.69, 10.35, 19.89], [4.13, 4.45, 19.89], [1.75, 7.35, 19.89], [1.32, 9.95, 19.89], [4.56, 1.86, 19.89], [4.26, 7.76, 19.89], [1.62, 4.04, 19.89], [0.0, 0.0, 21.54], [2.94, 5.9, 21.54], [0.0, 5.9, 21.75], [2.94, 0.0, 21.75], [4.46, 7.37, 21.93], [1.42, 4.43, 21.93], [4.36, 1.47, 21.93], [1.52, 10.34, 21.93], [5.7, 8.99, 22.2], [0.18, 2.82, 22.2], [3.12, 3.09, 22.2], [2.76, 8.72, 22.2], [1.23, 1.52, 23.98], [4.65, 10.28, 23.98], [4.17, 4.38, 23.98], [1.71, 7.42, 23.98], [1.18, 10.69, 23.98], [4.7, 1.11, 23.98], [4.12, 7.01, 23.98], [1.76, 4.79, 23.98], [0.17, 2.83, 25.75], [5.74, 8.94, 25.72], [2.77, 8.74, 25.68], [3.12, 3.08, 25.67], [1.44, 4.42, 26.05], [4.45, 7.38, 26.03], [1.48, 10.35, 26.08], [4.41, 1.44, 26.06], [5.88, 5.89, 26.19], [2.88, 0.05, 26.1], [5.83, 11.76, 26.41], [2.95, 5.89, 26.38], [1.63, 1.47, 28.26], [4.47, 10.34, 28.29], [4.16, 4.47, 28.09], [1.76, 7.36, 28.14], [1.61, 9.99, 28.1], [4.13, 1.8, 28.07], [4.17, 7.75, 28.05], [1.72, 4.03, 28.08], [0.04, 0.01, 29.84], [3.0, 5.83, 29.69], [0.06, 5.93, 29.92], [2.99, 11.72, 29.83], [4.53, 7.36, 30.09], [1.4, 4.45, 30.14], [4.53, 1.48, 30.1], [1.45, 10.34, 30.15], [5.72, 9.0, 30.02], [0.03, 2.95, 30.0], [2.9, 2.89, 30.32], [2.78, 8.68, 30.3], [0.16, 2.52, 56.48], [4.66, 7.32, 56.02], [3.13, 6.29, 55.9], [1.34, 2.96, 55.06], [4.34, 4.59, 54.02], [4.36, 7.35, 54.04], [2.89, 5.95, 54.02], [5.77, 5.96, 53.99], [1.4, 7.36, 53.83], [1.39, 4.56, 53.92], [4.36, 3.06, 52.87], [0.05, 5.89, 51.92], [2.81, 5.88, 51.91], [1.42, 4.42, 51.82], [1.42, 7.37, 51.8], [2.81, 2.94, 51.66], [0.02, 2.94, 51.66], [4.36, 5.89, 50.71], [1.43, 7.44, 49.75], [1.43, 4.34, 49.75], [5.84, 8.84, 49.62], [2.9, 8.84, 49.62], [4.37, 4.34, 49.48], [4.37, 7.44, 49.49], [1.43, 5.89, 48.53], [2.96, 8.84, 47.56], [5.77, 8.84, 47.56], [4.37, 7.36, 47.43], [4.37, 4.41, 47.43], [5.77, 5.89, 47.29], [2.96, 5.89, 47.3], [1.43, 8.84, 46.33], [4.37, 4.48, 45.37], [4.37, 7.29, 45.38], [2.9, 5.89, 45.24], [5.84, 5.89, 45.24], [1.43, 7.29, 45.1], [1.43, 4.48, 45.11], [4.37, 2.93, 44.15], [0.02, 5.89, 43.19], [2.83, 5.89, 43.19], [1.43, 4.41, 43.05], [1.43, 7.36, 43.05], [2.83, 2.93, 42.92], [0.02, 8.84, 42.92], [4.37, 5.88, 41.95], [1.43, 7.44, 41.0], [1.43, 4.34, 41.0], [5.84, 8.84, 40.86], [2.9, 2.94, 40.86], [4.37, 4.34, 40.73], [4.37, 7.44, 40.73], [1.43, 5.89, 39.77], [2.96, 2.93, 38.81], [5.77, 2.93, 38.81], [4.37, 7.36, 38.68], [4.37, 4.41, 38.67], [5.77, 5.89, 38.54], [2.96, 5.89, 38.54], [1.43, 2.96, 37.56], [4.37, 4.49, 36.62], [4.37, 7.3, 36.64], [2.9, 5.9, 36.49], [5.83, 5.9, 36.47], [1.42, 7.28, 36.37], [1.42, 4.5, 36.34], [4.47, 2.92, 35.41], [0.07, 5.95, 34.4], [2.86, 5.96, 34.46], [1.46, 4.47, 34.28], [1.48, 7.47, 34.3], [2.86, 3.0, 34.29], [0.14, 3.01, 34.29], [4.36, 5.8, 33.25], [1.66, 4.41, 32.28], [2.89, 2.86, 32.28], [4.17, 7.26, 32.11], [0.16, 8.42, 56.48], [4.66, 1.42, 56.02], [3.13, 0.39, 55.9], [1.34, 8.87, 55.06], [4.34, 10.49, 54.02], [4.36, 1.45, 54.04], [2.89, 0.05, 54.02], [5.77, 0.06, 53.99], [1.4, 1.45, 53.83], [1.39, 10.46, 53.92], [4.36, 8.97, 52.87], [0.05, 11.79, 51.92], [2.81, 11.79, 51.91], [1.42, 10.32, 51.82], [1.42, 1.47, 51.8], [2.81, 8.84, 51.66], [0.02, 8.84, 51.66], [4.36, 11.79, 50.71], [1.43, 1.53, 49.75], [1.43, 10.24, 49.75], [5.84, 2.94, 49.62], [2.9, 2.94, 49.62], [4.37, 10.24, 49.48], [4.37, 1.53, 49.49], [1.43, 11.79, 48.53], [2.96, 2.93, 47.56], [5.77, 2.93, 47.56], [4.37, 1.46, 47.43], [4.37, 10.31, 47.43], [5.77, 11.79, 47.29], [2.96, 11.79, 47.3], [1.43, 2.93, 46.33], [4.37, 10.39, 45.37], [4.37, 1.39, 45.38], [2.9, 11.79, 45.24], [5.84, 11.79, 45.24], [1.43, 1.39, 45.1], [1.43, 10.39, 45.11], [4.37, 8.84, 44.15], [0.02, 11.79, 43.19], [2.83, 11.79, 43.19], [1.43, 10.31, 43.05], [1.43, 1.46, 43.05], [2.83, 8.84, 42.92], [0.02, 2.93, 42.92], [4.37, 11.79, 41.95], [1.43, 1.53, 41.0], [1.43, 10.24, 41.0], [5.84, 2.94, 40.86], [2.9, 8.84, 40.86], [4.37, 10.24, 40.73], [4.37, 1.53, 40.73], [1.43, 11.79, 39.77], [2.96, 8.84, 38.81], [5.77, 8.84, 38.81], [4.37, 1.46, 38.68], [4.37, 10.31, 38.67], [5.77, 11.79, 38.54], [2.96, 11.79, 38.54], [1.43, 8.86, 37.56], [4.37, 10.39, 36.62], [4.37, 1.39, 36.64], [2.9, 11.8, 36.49], [5.84, 11.8, 36.48], [1.43, 1.38, 36.36], [1.43, 10.4, 36.35], [4.46, 8.82, 35.4], [0.08, 0.05, 34.41], [2.86, 0.05, 34.46], [1.46, 10.37, 34.29], [1.49, 1.57, 34.31], [2.86, 8.89, 34.28], [0.14, 8.91, 34.29], [4.38, 11.76, 33.27], [1.63, 10.29, 32.3], [2.82, 8.69, 32.27], [4.25, 1.43, 32.14]], "relaxed_positions_A": [[1.12, 1.36, 7.52], [4.75, 10.45, 7.53], [4.07, 4.54, 7.53], [1.8, 7.26, 7.53], [1.06, 10.87, 7.66], [4.81, 0.95, 7.66], [4.0, 6.84, 7.66], [1.88, 4.95, 7.66], [0.33, 2.7, 9.34], [5.56, 9.1, 9.33], [2.61, 8.61, 9.34], [3.27, 3.2, 9.34], [1.44, 4.42, 9.62], [4.43, 7.38, 9.62], [1.5, 10.32, 9.62], [4.38, 1.48, 9.62], [5.88, 5.9, 9.69], [2.94, 11.8, 9.7], [5.88, 11.8, 10.16], [2.94, 5.9, 10.16], [1.17, 1.44, 11.7], [4.7, 10.37, 11.7], [4.11, 4.47, 11.7], [1.76, 7.35, 11.7], [1.34, 9.96, 11.69], [4.55, 1.85, 11.69], [4.27, 7.75, 11.69], [1.61, 4.05, 11.69], [0.0, 0.0, 13.35], [2.94, 5.9, 13.35], [0.0, 5.9, 13.56], [2.94, 0.0, 13.56], [4.46, 7.37, 13.74], [1.42, 4.43, 13.74], [4.36, 1.47, 13.74], [1.52, 10.34, 13.74], [5.7, 8.99, 14.0], [0.18, 2.82, 14.0], [3.12, 3.09, 14.0], [2.76, 8.72, 14.0], [1.23, 1.52, 15.79], [4.65, 10.28, 15.79], [4.17, 4.38, 15.79], [1.71, 7.42, 15.79], [1.18, 10.69, 15.79], [4.7, 1.11, 15.79], [4.12, 7.01, 15.79], [1.76, 4.79, 15.79], [0.18, 2.82, 17.58], [5.7, 8.99, 17.58], [2.76, 8.72, 17.58], [3.12, 3.09, 17.58], [1.42, 4.43, 17.84], [4.46, 7.37, 17.84], [1.52, 10.34, 17.84], [4.36, 1.47, 17.84], [0.0, 5.9, 18.02], [2.94, 0.0, 18.02], [0.0, 0.0, 18.23], [2.94, 5.9, 18.23], [1.19, 1.45, 19.89], [4.69, 10.35, 19.89], [4.13, 4.45, 19.89], [1.75, 7.35, 19.89], [1.32, 9.95, 19.89], [4.56, 1.86, 19.89], [4.26, 7.76, 19.89], [1.62, 4.04, 19.89], [0.0, 0.0, 21.54], [2.94, 5.9, 21.54], [0.0, 5.9, 21.75], [2.94, 0.0, 21.75], [4.46, 7.37, 21.93], [1.42, 4.43, 21.93], [4.36, 1.47, 21.93], [1.52, 10.34, 21.93], [5.7, 8.99, 22.2], [0.18, 2.82, 22.2], [3.12, 3.09, 22.2], [2.76, 8.72, 22.2], [1.23, 1.52, 23.98], [4.65, 10.28, 23.98], [4.17, 4.38, 23.98], [1.71, 7.42, 23.98], [1.18, 10.69, 23.98], [4.7, 1.11, 23.98], [4.12, 7.01, 23.98], [1.76, 4.79, 23.98], [0.17, 2.83, 25.78], [5.74, 8.96, 25.75], [2.78, 8.75, 25.74], [3.12, 3.09, 25.73], [1.45, 4.43, 26.02], [4.47, 7.38, 26.01], [1.48, 10.34, 26.04], [4.43, 1.45, 26.03], [5.88, 5.9, 26.23], [2.87, 0.07, 26.21], [5.84, 11.78, 26.44], [2.95, 5.91, 26.42], [1.68, 1.39, 28.12], [4.51, 10.37, 28.23], [4.2, 4.47, 28.04], [1.8, 7.33, 28.1], [1.54, 10.0, 28.1], [4.18, 1.84, 28.08], [4.22, 7.77, 28.06], [1.67, 4.05, 28.09], [0.08, 0.07, 29.84], [3.05, 5.82, 29.71], [0.13, 6.0, 29.96], [3.03, 11.71, 29.81], [4.57, 7.39, 30.06], [1.42, 4.45, 30.06], [4.55, 1.51, 30.06], [1.46, 10.36, 30.08], [5.68, 9.08, 30.15], [-0.07, 3.07, 30.16], [2.84, 2.84, 30.35], [2.74, 8.66, 30.32], [0.12, 2.51, 56.52], [4.62, 7.32, 56.06], [3.08, 6.29, 55.94], [1.3, 2.96, 55.1], [4.3, 4.59, 54.06], [4.32, 7.35, 54.08], [2.85, 5.94, 54.06], [5.73, 5.96, 54.02], [1.36, 7.35, 53.87], [1.35, 4.55, 53.96], [4.32, 3.06, 52.91], [0.01, 5.88, 51.96], [2.77, 5.88, 51.95], [1.38, 4.41, 51.86], [1.38, 7.37, 51.84], [2.77, 2.94, 51.7], [-0.02, 2.94, 51.7], [4.32, 5.88, 50.75], [1.38, 7.43, 49.79], [1.38, 4.33, 49.79], [5.79, 8.83, 49.66], [2.85, 8.83, 49.66], [4.32, 4.33, 49.52], [4.32, 7.43, 49.52], [1.38, 5.88, 48.57], [2.92, 8.83, 47.6], [5.73, 8.83, 47.6], [4.32, 7.36, 47.47], [4.32, 4.41, 47.46], [5.73, 5.88, 47.33], [2.92, 5.88, 47.33], [1.38, 8.83, 46.37], [4.32, 4.48, 45.41], [4.32, 7.29, 45.42], [2.85, 5.88, 45.28], [5.79, 5.88, 45.28], [1.38, 7.28, 45.14], [1.38, 4.48, 45.15], [4.32, 2.93, 44.19], [-0.02, 5.88, 43.23], [2.79, 5.88, 43.23], [1.38, 4.4, 43.09], [1.38, 7.36, 43.09], [2.79, 2.93, 42.96], [-0.02, 8.83, 42.96], [4.32, 5.88, 41.99], [1.38, 7.43, 41.03], [1.38, 4.33, 41.04], [5.79, 8.83, 40.9], [2.85, 2.93, 40.9], [4.32, 4.33, 40.76], [4.32, 7.43, 40.77], [1.38, 5.88, 39.81], [2.92, 2.93, 38.85], [5.73, 2.93, 38.85], [4.32, 7.36, 38.72], [4.32, 4.41, 38.71], [5.73, 5.88, 38.58], [2.92, 5.88, 38.58], [1.39, 2.94, 37.6], [4.32, 4.49, 36.67], [4.32, 7.28, 36.68], [2.85, 5.89, 36.53], [5.79, 5.89, 36.51], [1.36, 7.27, 36.38], [1.37, 4.49, 36.37], [4.43, 2.92, 35.48], [0.03, 5.91, 34.43], [2.81, 5.91, 34.51], [1.42, 4.44, 34.3], [1.46, 7.46, 34.33], [2.85, 2.97, 34.32], [0.12, 3.0, 34.35], [4.32, 5.76, 33.29], [1.77, 4.37, 32.39], [2.87, 2.8, 32.29], [4.08, 7.21, 32.12], [0.12, 8.41, 56.52], [4.62, 1.42, 56.06], [3.08, 0.38, 55.94], [1.3, 8.86, 55.1], [4.3, 10.49, 54.06], [4.32, 1.45, 54.08], [2.85, 0.04, 54.06], [5.73, 0.05, 54.02], [1.36, 1.45, 53.87], [1.35, 10.45, 53.96], [4.32, 8.96, 52.91], [0.01, 11.78, 51.96], [2.77, 11.78, 51.95], [1.38, 10.31, 51.86], [1.38, 1.46, 51.84], [2.77, 8.84, 51.7], [-0.02, 8.84, 51.7], [4.32, 11.79, 50.75], [1.38, 1.53, 49.79], [1.38, 10.24, 49.79], [5.79, 2.93, 49.66], [2.85, 2.93, 49.66], [4.32, 10.24, 49.52], [4.32, 1.53, 49.52], [1.38, 11.78, 48.57], [2.92, 2.93, 47.6], [5.73, 2.93, 47.6], [4.32, 1.45, 47.47], [4.32, 10.31, 47.46], [5.73, 11.78, 47.33], [2.92, 11.78, 47.33], [1.38, 2.93, 46.37], [4.32, 10.38, 45.41], [4.32, 1.38, 45.42], [2.85, 11.78, 45.28], [5.79, 11.78, 45.28], [1.38, 1.38, 45.14], [1.38, 10.38, 45.15], [4.32, 8.83, 44.19], [-0.02, 11.78, 43.23], [2.79, 11.78, 43.23], [1.38, 10.31, 43.09], [1.38, 1.46, 43.09], [2.79, 8.83, 42.96], [-0.02, 2.93, 42.96], [4.32, 11.78, 41.99], [1.38, 1.53, 41.03], [1.38, 10.24, 41.04], [5.79, 2.93, 40.9], [2.85, 8.83, 40.9], [4.32, 10.24, 40.76], [4.32, 1.53, 40.77], [1.38, 11.78, 39.81], [2.92, 8.83, 38.85], [5.73, 8.83, 38.85], [4.32, 1.45, 38.72], [4.32, 10.31, 38.71], [5.73, 11.78, 38.58], [2.92, 11.78, 38.58], [1.39, 8.84, 37.6], [4.32, 10.39, 36.67], [4.32, 1.38, 36.68], [2.85, 11.79, 36.53], [5.79, 11.79, 36.51], [1.37, 1.37, 36.39], [1.38, 10.39, 36.37], [4.42, 8.82, 35.47], [0.04, 0.01, 34.43], [2.82, 0.0, 34.51], [1.42, 10.34, 34.3], [1.47, 1.56, 34.33], [2.85, 8.87, 34.29], [0.11, 8.9, 34.34], [4.33, 11.68, 33.3], [1.74, 10.25, 32.39], [2.81, 8.66, 32.26], [4.12, 1.34, 32.15]], "largest_force_eV_per_A": 0.03}, "notes_on_the_results": {"warnings": ["Alone, the slab of MgRh₂O₄ has states deep in its gap, as a face that isn't fully reconstructed does. Its bare levels, the dipole and the work may therefore be far from a real surface's, and so may the line-up where the crystals hardly bond."]}, "run_times": ["structure search with the learned potential PET-MAD and D3 (274 atoms): 978 s on 16 vCPUs (AMD EPYC).", "r²SCAN+rVV10 potentials and edges of a bulk crystal in our DFT code, 2 runs (14 to 40 atoms): 6 to 16 s each on 16 vCPUs (AMD EPYC, Intel Xeon).", "HSE06 band edges of a bulk crystal in our DFT code (40 atoms): 50 s on 60 vCPUs (AMD EPYC).", "HSE06 band edges of a bulk crystal in our DFT code (14 atoms): 12 s on 16 vCPUs (AMD EPYC).", "r²SCAN+rVV10 relaxation of a slab in our DFT code, 7 runs (120 to 274 atoms): 176 to 4,463 s each on 16 vCPUs (Intel Xeon).", "r²SCAN+rVV10 single point of a slab in our DFT code, 7 runs (120 to 274 atoms): 136 to 1,265 s each on 16 vCPUs (Intel Xeon)."]}